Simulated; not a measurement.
{"material": "A monolayer of In₂Se₃, of α-In₂Se₃'s type, in a vertical field", "series": ["A monolayer of In₂Se₃, of α-In₂Se₃'s type: the vertical field changes"], "method": "Plane-wave PAW DFT in VASP, for free-standing layers, in r²SCAN+rVV10, PBEsol and LDA at 500 eV and 9×9 k-points. Each method's structures were relaxed with no field or carriers, and their atoms are held, so only the electrons respond. A uniform field is applied across the layers, with a dipole correction. The stated field is the one in the vacuum, which is D/ε₀, and is positive upward. HSE06 gives single points on the r²SCAN+rVV10 structures, at 350 eV and 6×6 k-points. Levels are generalised Kohn–Sham ones, on the mesh and the lines of symmetry, or for HSE06 on its mesh and at the main method's edges and valleys. There is no spin or spin–orbit coupling. Each layer's type of structure is assumed, and it may never have been made in that form. The FFT grids are set by hand, so that compared runs share them, and VASP warns wherever one is under its accurate size.", "definitions": "The cell is hexagonal, with 5 atoms. In the polar form the planes are stacked as AbBcA from the bottom, so that the lower metal is fourfold and the upper one sixfold, and reversal swaps those. The polar shift is the middle anion's height over the metals' mean. A metal counts as sixfold if its second distance to that anion is under 1.38 times its first, unless both metals' are over 1.3 times and they have slid over 0.3 of the lattice constant from the stacking AbCaB. The top of the reversal is the highest point of the path by which every cell reverses at once, with the lattice held and with no field or carriers. Its mirror image is then as high, and a path through a symmetric midway form crosses both. The opposite polarity is the polar form's mirror image, and so has these gaps and energies, and the opposite steps, at the opposite fields. The potential's step is the electrostatic potential in the vacuum above less that below, and so is positive where the dipole points up. Here the applied field's own drop is taken out, so the step has the layers' own dipole and the induced one. The screened thickness is the step's slope against the field, which for a uniform slab is its thickness times 1 − 1/ε. A gap is null where it wasn't calculated, or where the vacuum's own levels come near the conduction edge. Each list runs over the stated points.", "known_errors": ["The response to a field wasn't checked against measurements.", "With the atoms held, the lattice's own response is missing.", "Band edges and gaps weren't checked against measurements. These methods' gaps, HSE06's included, are usually under a free layer's quasiparticle gap."], "fields_V_per_nm": [-2, -1, -0.4, 0, 0.4, 1, 2], "polar form": {"potential's_step_mV": {"r²SCAN+rVV10": [-3038.7, -2200.7, -1697.9, -1362.6, -1027.4, -524.3, 315.1], "PBEsol": [-2929.7, -2081.0, -1571.5, -1231.8, -892.1, -382.3, 468.2], "LDA": [-2959.0, -2111.5, -1602.6, -1263.5, -924.2, -415.0, 434.3], "HSE06": [-3063.8, null, null, -1395.9, null, null, 272.3]}, "screened_thickness_A": {"r²SCAN+rVV10": 8.38, "PBEsol": 8.49, "LDA": 8.48, "HSE06": 8.34}, "gap_eV": {"r²SCAN+rVV10": [1.276, 1.24, 1.218, 1.203, 1.188, 1.165, 1.127], "PBEsol": [0.86, 0.828, 0.809, 0.796, 0.784, 0.764, 0.732], "LDA": [0.814, 0.783, 0.764, 0.752, 0.739, 0.72, 0.687], "HSE06": [1.64, null, null, 1.56, null, null, 1.477]}}, "energies_meV_per_cell": {"the top of the reversal over the polar form": {"r²SCAN+rVV10": [42.39, 39.21, 37.35, 36.13, 34.93, 33.16, 30.28], "PBEsol": [46.11, 43.34, 41.72, 40.67, 39.63, 38.1, 35.64], "LDA": [42.59, 40.17, 38.76, 37.84, 36.94, 35.61, 33.47]}, "the mirror image of the reversal's top over the polar form": {"r²SCAN+rVV10": [72.66, 54.35, 43.41, 36.13, 28.87, 18.02, 0.02], "PBEsol": [73.81, 57.19, 47.27, 40.67, 34.09, 24.25, 7.94], "LDA": [71.86, 54.81, 44.62, 37.84, 31.08, 20.97, 4.2]}}, "r²SCAN+rVV10_structure_of_the_polar_form": {"cell_A": [[3.491, -2.0155, 0.0], [3.491, 2.0155, 0.0], [0.0, 0.0, 21.0]], "fractional_positions": {"Se": "0.0000 0.0000 0.3393; 0.3333 0.3333 0.5179; 0.0000 0.0000 0.6607", "In": "0.3333 0.3333 0.3984; 0.6667 0.6667 0.5982"}}, "run_times": ["r²SCAN+rVV10 relaxation in VASP, 3 runs (5 atoms): 114 to 220 s each on 8 vCPUs (AMD EPYC).", "r²SCAN+rVV10 relaxation in VASP (5 atoms): 857 s on 32 vCPUs (AMD EPYC).", "r²SCAN+rVV10 relaxation in VASP, 5 runs (5 atoms): 381 to 1,951 s each on 16 vCPUs (AMD EPYC).", "r²SCAN+rVV10 elastic band in VASP, 2 runs (5 atoms): 594 to 1,802 s each on 32 vCPUs (AMD EPYC).", "r²SCAN+rVV10 single point and bands in a field in VASP, 6 runs (5 atoms): 95 to 444 s each on 16 vCPUs (AMD EPYC).", "r²SCAN+rVV10 single point and bands in VASP, 2 runs (5 atoms): 88 to 91 s each on 32 vCPUs (AMD EPYC).", "r²SCAN+rVV10 single point and bands in a field in VASP, 6 runs (5 atoms): 60 to 129 s each on 32 vCPUs (AMD EPYC, Intel Xeon).", "PBEsol relaxation in VASP, 6 runs (5 atoms): 47 to 1,175 s each on 8 vCPUs (AMD EPYC, Intel Xeon).", "PBEsol relaxation in VASP (5 atoms): 329 s on 16 vCPUs (Intel Xeon).", "PBEsol elastic band in VASP (5 atoms): 1,471 s on 32 vCPUs (AMD EPYC).", "PBEsol single point and bands in a field in VASP, 6 runs (5 atoms): 53 to 126 s each on 8 vCPUs (AMD EPYC, Intel Xeon).", "PBEsol single point and bands in VASP, 2 runs (5 atoms): 38 to 79 s each on 16 vCPUs (AMD EPYC).", "PBEsol single point and bands in a field in VASP, 6 runs (5 atoms): 47 to 236 s each on 16 vCPUs (AMD EPYC, Intel Xeon).", "LDA relaxation in VASP, 6 runs (5 atoms): 41 to 640 s each on 8 vCPUs (AMD EPYC).", "LDA relaxation in VASP (5 atoms): 286 s on 16 vCPUs (AMD EPYC).", "LDA elastic band in VASP (5 atoms): 838 s on 32 vCPUs (AMD EPYC).", "LDA single point and bands in a field in VASP, 6 runs (5 atoms): 43 to 100 s each on 8 vCPUs (AMD EPYC, Intel Xeon).", "LDA single point and bands in VASP, 2 runs (5 atoms): 32 to 48 s each on 16 vCPUs (AMD EPYC, Intel Xeon).", "LDA single point and bands in a field in VASP, 6 runs (5 atoms): 45 to 81 s each on 16 vCPUs (AMD EPYC, Intel Xeon).", "HSE06 single point in VASP, 3 runs (5 atoms): 171 to 410 s each on 32 vCPUs (AMD EPYC)."]}